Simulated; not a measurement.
{"material": "P2₁/m HfSe₃(001) on F-43m BN(100)", "family": "junctions of semiconductors and insulators", "design": {"substrate": "BN F-43m", "film": "HfSe3", "fit": 1}, "method": "One abrupt interface between two stoichiometric slabs in vacuum, at 0 K, with the film strained to the substrate. Indices are on the axes of each space group's standard setting. Each crystal was relaxed beforehand in r²SCAN+rVV10 in VASP. The learned potential PET-MAD ranked its faces and endings, and with D3 chose the arrangement, and but for magnetic metals and some other magnets set the film's thinning and inner displacements and each slab's far face, which DFT holds as they are. r²SCAN+rVV10 in our DFT code (PAW, 480 eV, dipole correction) relaxed up to 6 Å on each side of the interface, and the same atoms of each slab alone, for up to three pairs of endings. The values are those of the pair with the highest work of separation less the cost of its two cuts, which is the potential's less what the bare slabs gain in DFT. Band edges are those of the unstrained bulk crystals in HSE06, plus any spin–orbit shift from r²SCAN in VASP, lined up by the atoms' potentials in each slab's middle, and followed to the interface along any field there.", "check_against_measurements": {"summary": "The valence offsets were compared with published measurements on 103 pairs, whatever face was measured, and the conduction offsets on 40, many of them derived from measured gaps. They were 0.91 and 0.93 eV off (root mean square). Half of the valence offsets were within 0.38 eV, but 19 missed by over 1 eV, and the worst by 3.9 eV. Sorted afterwards, those with a face that is said to be made neutral by a partly filled plane, or with a warning of a field, did no better than predicting no change, and those with a gap of over 6 eV were about 1.2 eV off. The work and the dipole are unchecked. About a fifth of the library was added after this comparison: most of its magnets, ordered alloys and semimetals, every crystal of over 24 atoms, and those with Pr, Nd or a noble gas.", "properties": {"valence offset": {"bar": "missed, with a mean error in a change of 0.92 eV, against a bar of 0.35 and 1.76 for predicting no change", "least_change_taken_as_resolved": "0.95 eV"}, "conduction offset": {"bar": "missed, with a mean error in a change of 0.70 eV, against a bar of 0.35 and 1.42 for predicting no change", "least_change_taken_as_resolved": "0.95 eV"}}}, "known_limit": "Our DFT code often warns that a k-mesh, which is shifted off Γ, lacks the crystal's symmetry. For 107 bulk crystals with that warning, the HSE06 gaps were within 0.1 eV of VASP's. Its effect on the slabs is untested.", "warnings": ["Nothing tests how far the two crystals would react in time, or whether this interface could be grown. Other faces, endings or oxygen contents can give very different values."], "caution": "Some of these results are doubtful; see the notes after them.", "substrate": {"formula": "BN", "space_group": "F-43m", "lattice_lengths_A": [3.611, 3.611, 3.611], "face": "(100)", "cells_in_the_ending": 2, "outer_planes_before_relaxing": "B, N₂ at 0.9 Å, B₂ at 1.8 Å, N₂ at 2.7 Å", "on_the_relaxed_bare_face": "each element's outermost atom lies at a depth of 0.0 Å for B and 0.4 Å for N", "hse06_gap_eV": 5.79, "r2scan_rvv10_gap_without_spin_orbit_coupling_eV": 4.96, "spin_orbit_coupling_included": false, "bare_ionisation_energy_eV": 6.31, "bare_electron_affinity_eV": 0.52}, "film": {"formula": "HfSe3", "space_group": "P2_1/m", "lattice_lengths_A": [5.377, 3.723, 9.495], "face": "(001)", "cells_in_the_ending": 1, "outer_planes_before_relaxing": "Se₂, Hf at 1.6 Å, Se at 2.6 Å", "on_the_relaxed_bare_face": "each element's outermost atom lies at a depth of 0.0 Å for Se and 1.6 Å for Hf", "note": "The lattice lengths are the unstrained crystal's, and the bare levels the strained film's.", "hse06_gap_eV": 0.83, "r2scan_rvv10_gap_without_spin_orbit_coupling_eV": 0.45, "spin_orbit_coupling_included": true, "bare_ionisation_energy_eV": 5.54, "bare_electron_affinity_eV": 4.72}, "fit": "2 cells of HfSe₃(001) on 6 of BN(100), with [010] along [001], in 39.1 Å² and 144 atoms; the film is strained by +0.7% and −3.0% in the plane and +1.5% along its normal", "values": {"valence_offset_eV": 0.97, "conduction_offset_eV": -4.0, "work_of_separation_J_per_m2": 0.48, "shortest_distance_across_A": 2.03, "interface_dipole_eV": 0.2, "alignment": "straddling (type I), with the lower conduction edge in HfSe₃ and the higher valence edge in HfSe₃"}, "standard_errors": {}, "definitions": {"valence_offset_eV": "The film's valence edge less the substrate's.", "conduction_offset_eV": "The film's conduction edge less the substrate's.", "work_of_separation_J_per_m2": "The energy to part the interface into two relaxed slabs, with the film still strained.", "shortest_distance_across_A": "The shortest distance between an atom of the substrate and one of the film.", "interface_dipole_eV": "How far joining raises the film's levels against the substrate's, from where a common vacuum level puts them."}, "search": ["the learned potential PET-MAD, with D3's dispersion, relaxed 32 placings of 2 pairs of endings, and has a work of separation of 0.85 J/m² for this one", "BN(100) is made neutral by a partly filled outer plane, and ends, before relaxing and in 2 cells of its face, in B, N₂ at 0.9 Å, B₂ at 1.8 Å, N₂ at 2.7 Å", "HfSe₃ ends, before relaxing and in one cell of its face, in Se₂, Hf at 1.6 Å, Se at 2.6 Å"], "other_endings": ["in the same DFT with BN ending in N, B₂ at 0.9 Å, N₂ at 1.8 Å, B₂ at 2.7 Å, which ranks 0.18 J/m² behind: valence offset +4.27 eV, conduction offset −0.69 eV, dipole −0.40 eV and work of separation 0.33 J/m², with a bare ionisation energy of 10.21 eV for BN and Se–N nearest across (its joined cell's furthest atom, of B, moved 0.29 Å; less sure, for states deep in a bare slab's gap)"], "bonding": "shortest distance across 2.03 Å (Se–B, the film's atom first); contacts within 1.17 times their covalent radii and 0.7 Å of both atoms' shortest: Se–B 7.7 per nm² at 2.03–2.16 Å", "structure": {"cell_A": [[2.553, 2.553, 0.0], [-7.659, 7.659, 0.0], [0.0, 0.0, 56.0]], "symbols": "B N N B B N N B B N N B B N N B B N N B B N N B B N N B B N N B B N N B B N N B B N N B B N N B B N N B B N N B B N N B B N N B B N N B B N N B B N N B B N N B B N N B B N N B B N N B B N N B Se Se Hf Se Se Hf Se Se Se Se Hf Se Se Hf Se Se Se Se Hf Se Se Hf Se Se Se Se Hf Se Se Hf Se Se Se Se Hf Se Se Hf Se Se Se Se Hf Se Se Hf Se Se", "substrate_atoms": 96, "positions_from_the_learned_potential_A": [[2.55, 2.55, 7.45], [-0.0, 3.84, 7.83], [-0.0, 1.27, 7.83], [-1.28, 3.83, 8.74], [-1.28, 1.28, 8.74], [-1.26, 2.55, 9.65], [1.26, 2.55, 9.65], [-7.66, 7.66, 10.55], [0.0, 2.55, 10.55], [0.0, 3.83, 11.44], [0.0, 1.28, 11.44], [-1.28, 3.83, 12.35], [-1.28, 1.28, 12.35], [-1.28, 2.55, 13.25], [1.28, 2.55, 13.25], [0.0, 0.0, 14.15], [0.0, 2.55, 14.15], [0.0, 3.83, 15.05], [0.0, 1.28, 15.05], [1.28, 1.28, 15.96], [-1.28, 1.28, 15.96], [-1.28, 2.55, 16.86], [1.28, 2.55, 16.86], [0.0, 0.0, 17.77], [0.0, 2.55, 17.78], [-0.01, 3.84, 18.64], [0.0, 1.25, 18.67], [1.28, 1.28, 19.64], [1.27, 3.83, 19.6], [-1.26, 2.56, 20.41], [1.19, 2.57, 20.47], [-0.05, 2.65, 21.12], [-0.0, 5.11, 7.45], [-2.55, 6.39, 7.83], [-2.55, 3.82, 7.83], [-3.83, 6.38, 8.74], [-3.83, 3.83, 8.74], [-3.82, 5.11, 9.65], [-1.29, 5.11, 9.65], [-2.55, 2.55, 10.55], [-2.55, 5.11, 10.55], [-2.55, 6.38, 11.44], [-2.55, 3.83, 11.44], [-3.83, 6.38, 12.35], [-3.83, 3.83, 12.35], [-3.83, 5.11, 13.25], [-1.28, 5.11, 13.25], [-2.55, 2.55, 14.15], [-2.55, 5.11, 14.15], [-2.55, 6.38, 15.05], [-2.55, 3.83, 15.05], [-1.28, 3.83, 15.96], [-3.83, 3.83, 15.96], [-3.83, 5.11, 16.86], [-1.28, 5.11, 16.86], [0.0, 5.1, 17.76], [-2.55, 5.1, 17.76], [-2.55, 6.39, 18.63], [-2.56, 3.82, 18.64], [-1.29, 3.84, 19.58], [-1.28, 6.38, 19.58], [-3.78, 5.11, 20.4], [-1.34, 5.11, 20.43], [-2.57, 5.12, 21.13], [-2.56, 7.66, 7.45], [-5.11, 8.95, 7.83], [-5.11, 6.38, 7.83], [1.28, 1.28, 8.74], [-6.38, 6.38, 8.74], [-6.37, 7.66, 9.65], [-3.84, 7.66, 9.65], [-5.11, 5.11, 10.55], [-5.11, 7.66, 10.55], [-5.11, 8.94, 11.44], [-5.11, 6.38, 11.44], [1.28, 1.28, 12.35], [-6.38, 6.38, 12.35], [-6.38, 7.66, 13.25], [-3.83, 7.66, 13.25], [-5.11, 5.11, 14.15], [-5.11, 7.66, 14.15], [-5.11, 8.94, 15.05], [-5.11, 6.38, 15.05], [-3.83, 6.38, 15.96], [-6.38, 6.38, 15.96], [-6.38, 7.66, 16.86], [-3.83, 7.66, 16.86], [-5.1, 5.11, 17.76], [-5.11, 7.66, 17.77], [-5.11, 8.96, 18.67], [-5.1, 6.37, 18.64], [-3.81, 6.37, 19.55], [-6.37, 6.38, 19.58], [-6.29, 7.64, 20.48], [-3.83, 7.65, 20.4], [-5.04, 7.53, 21.07], [-1.54, 6.59, 48.55], [0.63, 4.44, 48.55], [0.18, 2.32, 46.91], [-1.73, 4.24, 45.94], [1.46, 3.6, 44.91], [-0.46, 5.51, 43.95], [-0.94, 3.37, 42.3], [-2.53, 5.11, 42.3], [1.37, 3.61, 38.99], [-2.76, 2.79, 38.99], [-0.7, 3.2, 37.34], [-2.61, 5.12, 36.38], [0.58, 4.48, 35.35], [-1.33, 6.39, 34.39], [-1.82, 4.25, 32.74], [0.43, 2.16, 32.74], [0.5, 4.49, 29.43], [-3.63, 3.67, 29.43], [-1.58, 4.08, 27.78], [0.37, 2.2, 26.85], [-0.28, 5.36, 25.78], [-0.86, 0.92, 24.85], [-2.57, 5.02, 23.19], [-0.4, 3.16, 23.17], [2.29, 2.76, 48.55], [-3.2, 8.27, 48.55], [-3.65, 6.15, 46.91], [-5.56, 8.07, 45.94], [-2.37, 7.43, 44.91], [-4.28, 9.34, 43.95], [-4.77, 7.2, 42.3], [-6.36, 8.94, 42.3], [-2.45, 7.44, 38.99], [-6.59, 6.62, 38.99], [-4.53, 7.03, 37.34], [1.22, 1.29, 36.38], [-3.25, 8.31, 35.35], [2.5, 2.56, 34.39], [-5.65, 8.08, 32.74], [-3.4, 5.99, 32.74], [-3.33, 8.31, 29.43], [-7.46, 7.5, 29.43], [-5.41, 7.91, 27.78], [-3.53, 5.97, 26.7], [-4.14, 9.19, 25.83], [-2.33, 7.29, 24.67], [-6.36, 8.92, 23.39], [-4.66, 6.99, 23.22]], "relaxed_positions_A": [[2.55, 2.55, 7.45], [-0.0, 3.84, 7.83], [-0.0, 1.27, 7.83], [-1.28, 3.83, 8.74], [-1.28, 1.28, 8.74], [-1.26, 2.55, 9.65], [1.26, 2.55, 9.65], [-7.66, 7.66, 10.55], [0.0, 2.55, 10.55], [0.0, 3.83, 11.44], [0.0, 1.28, 11.44], [-1.28, 3.83, 12.35], [-1.28, 1.28, 12.35], [-1.28, 2.55, 13.25], [1.28, 2.55, 13.25], [0.0, 0.0, 14.15], [0.0, 2.55, 14.15], [0.0, 3.83, 15.05], [0.0, 1.28, 15.05], [1.28, 1.28, 15.96], [-1.28, 1.28, 15.96], [-1.28, 2.55, 16.86], [1.28, 2.55, 16.86], [-0.0, -0.0, 17.77], [-0.0, 2.54, 17.77], [-0.01, 3.83, 18.66], [0.0, 1.25, 18.68], [1.28, 1.27, 19.64], [1.27, 3.83, 19.59], [-1.24, 2.55, 20.43], [1.16, 2.56, 20.49], [-0.06, 2.65, 21.22], [-0.0, 5.11, 7.45], [-2.55, 6.39, 7.83], [-2.55, 3.82, 7.83], [-3.83, 6.38, 8.74], [-3.83, 3.83, 8.74], [-3.82, 5.11, 9.65], [-1.29, 5.11, 9.65], [-2.55, 2.55, 10.55], [-2.55, 5.11, 10.55], [-2.55, 6.38, 11.44], [-2.55, 3.83, 11.44], [-3.83, 6.38, 12.35], [-3.83, 3.83, 12.35], [-3.83, 5.11, 13.25], [-1.28, 5.11, 13.25], [-2.55, 2.55, 14.15], [-2.55, 5.11, 14.15], [-2.55, 6.38, 15.05], [-2.55, 3.83, 15.05], [-1.28, 3.83, 15.96], [-3.83, 3.83, 15.96], [-3.83, 5.11, 16.86], [-1.28, 5.11, 16.86], [-0.0, 5.1, 17.76], [-2.55, 5.11, 17.76], [-2.55, 6.4, 18.64], [-2.56, 3.81, 18.65], [-1.3, 3.83, 19.57], [-1.28, 6.38, 19.57], [-3.76, 5.1, 20.42], [-1.36, 5.11, 20.45], [-2.58, 5.14, 21.2], [-2.56, 7.66, 7.45], [-5.11, 8.95, 7.83], [-5.11, 6.38, 7.83], [1.28, 1.28, 8.74], [-6.38, 6.38, 8.74], [-6.37, 7.66, 9.65], [-3.84, 7.66, 9.65], [-5.11, 5.11, 10.55], [-5.11, 7.66, 10.55], [-5.11, 8.94, 11.44], [-5.11, 6.38, 11.44], [1.28, 1.28, 12.35], [-6.38, 6.38, 12.35], [-6.38, 7.66, 13.25], [-3.83, 7.66, 13.25], [-5.11, 5.11, 14.15], [-5.11, 7.66, 14.15], [-5.11, 8.94, 15.05], [-5.11, 6.38, 15.05], [-3.83, 6.38, 15.96], [-6.38, 6.38, 15.96], [-6.38, 7.66, 16.86], [-3.83, 7.66, 16.86], [-5.11, 5.11, 17.75], [-5.11, 7.66, 17.77], [-5.11, 8.95, 18.68], [-5.1, 6.37, 18.65], [-3.81, 6.38, 19.55], [-6.37, 6.38, 19.59], [-6.28, 7.63, 20.51], [-3.84, 7.65, 20.43], [-5.02, 7.53, 21.15], [-1.55, 6.66, 48.53], [0.62, 4.51, 48.53], [0.17, 2.39, 46.89], [-1.74, 4.31, 45.92], [1.45, 3.67, 44.89], [-0.47, 5.58, 43.94], [-0.95, 3.44, 42.28], [-2.54, 5.18, 42.28], [1.36, 3.67, 38.97], [-2.77, 2.86, 38.98], [-0.71, 3.27, 37.32], [-2.62, 5.18, 36.37], [0.57, 4.54, 35.33], [-1.34, 6.46, 34.38], [-1.83, 4.32, 32.72], [0.42, 2.22, 32.72], [0.49, 4.55, 29.41], [-3.64, 3.74, 29.42], [-1.59, 4.15, 27.76], [0.37, 2.27, 26.82], [-0.3, 5.43, 25.77], [-0.87, 0.98, 24.81], [-2.59, 5.08, 23.23], [-0.42, 3.25, 23.18], [2.28, 2.83, 48.53], [-3.21, 8.34, 48.53], [-3.66, 6.22, 46.89], [-5.57, 8.14, 45.92], [-2.38, 7.5, 44.89], [-4.3, 9.41, 43.94], [-4.78, 7.27, 42.28], [-6.36, 9.01, 42.28], [-2.46, 7.5, 38.97], [-6.6, 6.69, 38.98], [-4.54, 7.1, 37.32], [1.21, 1.36, 36.37], [-3.26, 8.37, 35.33], [2.49, 2.63, 34.38], [-5.66, 8.15, 32.72], [-3.41, 6.05, 32.72], [-3.34, 8.38, 29.41], [-7.47, 7.57, 29.42], [-5.42, 7.98, 27.76], [-3.55, 6.04, 26.7], [-4.15, 9.25, 25.81], [-2.34, 7.36, 24.68], [-6.36, 8.98, 23.35], [-4.71, 7.08, 23.24]], "largest_force_eV_per_A": 0.18}, "notes_on_the_results": {"warnings": ["BN's bare levels, and so the dipole, are those of its partly filled plane, and may be far from a real surface's. So may the line-up, where the crystals hardly bond.", "The joined cell has next to no gap in r²SCAN, so the offsets depend on how the states there are filled."]}, "run_times": ["structure search with the learned potential PET-MAD and D3 (144 atoms): 591 s on 16 vCPUs (AMD EPYC).", "r²SCAN+rVV10 potentials and edges of a bulk crystal in our DFT code, 2 runs (2 to 8 atoms): 5 to 6 s each on 16 vCPUs (AMD EPYC).", "HSE06 band edges of a bulk crystal in our DFT code, 2 runs (2 to 8 atoms): 6 to 15 s each on 16 vCPUs (AMD EPYC).", "r²SCAN+rVV10 relaxation of a slab in our DFT code, 5 runs (48 to 144 atoms): 124 to 1,672 s each on 16 vCPUs (Intel Xeon).", "r²SCAN+rVV10 single point of a slab in our DFT code, 5 runs (48 to 144 atoms): 45 to 325 s each on 16 vCPUs (Intel Xeon)."]}